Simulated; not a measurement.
{"title": "O dissolved in Zr, between its sites and at its vacancies", "series": ["Light impurities in Zr, at vacancies", "Light impurities in Zr, between the sites", "O in elemental metals, at vacancies", "O in elemental metals, between the sites"], "method": "Plane-wave PAW DFT in VASP 6.6.1, in a neutral periodic cell of the ideal crystal, of fixed size, with no spin–orbit coupling. The supercells have no spin, though PBEsol tested the guest's main structures for a moment. The learned potentials PET-MAD-S 1.6 and PET-OMat-S 1.0 proposed structures and shaped the optimiser's steps, and give none of the values. r²SCAN relaxed them with quicker settings: a coarse 2×2×2 k-mesh, a smearing of 0.2 eV, a cutoff of 400 eV, and softer PAW datasets, some with fewer semicore shells. Those also gave the guest's force constants, by central differences with the host held still. Its final energies are single points at 500 eV, with the recommended or harder datasets, on a 5×5×4 mesh in the coarse mesh's density (Harris's energy), extrapolated from a smearing of 0.1 eV to none. For those each structure was given any symmetry that it had within 0.1 Å, and stretched to those datasets' lattice, which was relaxed at 800 eV. r²SCAN+rVV10, PBEsol and RPBE gave single points at those structures on the coarse mesh, stretched to each one's own lattice (for r²SCAN+rVV10 only to first order, by the pressure), and take r²SCAN's correction for the mesh and its force constants. Each relaxed its own gases and elements.", "search": "Each potential relaxed the guest from starts all over the crystal and within 2.8 Å of each vacancy, and shook the lowest forms. r²SCAN screened the unlike low ones by single points, and relaxed the likeliest. A lower form can be missed, and the guest meets no other defect or guest. Twenty random cases were searched again, harder and from another seed but with the same potentials. They gave no lower interstitial, and one trap that was 0.04 eV lower. ", "definitions": "A solution energy is that of putting one guest atom in the crystal, in the lowest form found, and is positive where that costs energy. It's static unless it has the zero-point energies, of the guest and the gas alone. At a vacancy the guest may take the empty site or lie beside it, and the removed atom joins the host. A binding energy is that gained when an interstitial guest meets a vacancy that is already there. A solubility is the guests per host atom in equilibrium with 1 bar of each named gas, for an ideal gas and guests that don't meet. Above about −2 it only says how far the guest's activity must fall for the solution to be dilute, and any compound that the guest forms with the host would cap it. Values at a temperature count the guest's own harmonic vibrations and its equivalent places, but not the host's vibrations, expansion, melting or changes of phase, which can be worth a decade or two. A relaxation volume is the defect's swelling of the crystal at a fixed shape: the rise in the cell's pressure times its volume, over the bulk modulus for an even scaling of the perfect crystal. A free crystal's can differ much where the crystal is anisotropic or its atoms shift under pressure, and a small one even in sign. The strain energy is roughly what the even swelling would release, and hasn't been taken off.", "known_errors": "The main method was set against measurements of B, C, N or O in metals, few of which are the metals of chips: 4 heats of solution were off by 35% on average (0.32 eV, at worst 0.76, and 1 too high), and their changes between hosts by 29%, with the right sign in 3 of the 3 large ones; 3 heats of solution under −2 eV were off by 3% on average (0.18 eV, at worst 0.25, and 2 too high), and their changes between hosts by 15%, with the right sign in 2 of the 2 large ones; 3 solubilities were off by 1.6 decades on average (at worst 1.6, and 1 too high). That missed our marks for the heats of solution. Any other quantity here is unchecked. In tests, a still finer mesh moved solution and binding energies by up to 0.07 eV (6%) in eight cases, harder datasets at 600 eV by up to 0.04 eV (1%) in six, and a self-consistent density moved five solution energies by up to 0.03 eV (1%). Seventeen metals' vacancies were within 3% of a second program's. The fine mesh's own correction can be 0.6 eV (20 to 60%), so the other methods, which borrow it, aren't wholly independent. The cell's size wasn't tested. Relaxation volumes come from the coarse mesh, and were up to 12% off for five interstitials, and probably about 20% for copper's vacancy, though one doubtful test gave 50%.", "host": {"name": "Zr", "structure": "hexagonal close-packed", "space_group": "P6_3/mmc (194)", "r²SCAN lattice constants, Å": [3.245, 3.245, 5.156], "r²SCAN bulk modulus, under a uniform stretch with no relaxation, GPa": 96, "supercell": "96 sites, about 13 Å or more from their images"}, "forms": {"as an interstitial": {"solution energy, eV": {"from O₂ gas": {"static": {"r²SCAN": -6.03, "r²SCAN+rVV10": -6.17, "PBEsol": -5.77, "RPBE": -5.07}, "with zero-point energies": {"r²SCAN": -6.01, "r²SCAN+rVV10": -6.15, "PBEsol": -5.74, "RPBE": -5.04}}, "from H₂O, leaving H₂": {"static": {"r²SCAN": -3.55, "r²SCAN+rVV10": -3.68, "PBEsol": -3.13, "RPBE": -2.7}, "with zero-point energies": {"r²SCAN": -3.78, "r²SCAN+rVV10": -3.91, "PBEsol": -3.36, "RPBE": -2.92}}}, "agreement": "r²SCAN, r²SCAN+rVV10, PBEsol and RPBE put the static solution energy from O₂ gas from -6.17 to -5.07 eV, a spread of 18% of r²SCAN's value.", "log₁₀ of the solubility in this form": {"under O₂": {"100 °C": {"r²SCAN": 76.7, "r²SCAN+rVV10": 78.5, "PBEsol": 73.1, "RPBE": 63.6}, "400 °C": {"r²SCAN": 40.5, "r²SCAN+rVV10": 41.5, "PBEsol": 38.5, "RPBE": 33.2}, "800 °C": {"r²SCAN": 23.8, "r²SCAN+rVV10": 24.4, "PBEsol": 22.5, "RPBE": 19.2}}, "under H₂O and H₂": {"100 °C": {"r²SCAN": 48.4, "r²SCAN+rVV10": 50.3, "PBEsol": 42.8, "RPBE": 36.9}, "400 °C": {"r²SCAN": 26.0, "r²SCAN+rVV10": 27.0, "PBEsol": 22.8, "RPBE": 19.6}, "800 °C": {"r²SCAN": 15.7, "r²SCAN+rVV10": 16.3, "PBEsol": 13.7, "RPBE": 11.7}}}, "r²SCAN's lowest form": {"form": "The guest lies 2.27 Å from the nearest site, which is one of Zr.", "guest's nearest atoms' distances, Å": {"Zr": [2.27, 2.27, 2.27, 2.27, 2.27, 2.27]}, "guest's Bader charge, e": -1.49, "guest's Bader volume, Å³": 10.2, "quanta of the guest's vibrations, meV": [50, 50, 50], "relaxation volume, Å³": 2.4, "strain energy of the fixed cell, eV": 0.0, "atoms around the guest (x y z from it, Å)": "Zr 0.00 1.86 -1.30; Zr -1.61 -0.93 -1.30; Zr 1.61 -0.93 -1.30; Zr -1.61 0.93 1.30; Zr 1.61 0.93 1.30; Zr 0.00 -1.86 1.30; Zr -3.25 1.88 -1.30; Zr 3.25 1.88 -1.30"}}, "at a vacancy": {"lone vacancy's formation energy, eV": {"r²SCAN": 2.3, "r²SCAN+rVV10": 2.39, "PBEsol": 2.18, "RPBE": 2.04}, "solution energy, with the making of the vacancy, eV": {"from O₂ gas": {"static": {"r²SCAN": -3.73, "r²SCAN+rVV10": -3.75, "PBEsol": -3.56, "RPBE": -3.08}, "with zero-point energies": {"r²SCAN": -3.71, "r²SCAN+rVV10": -3.73, "PBEsol": -3.54, "RPBE": -3.06}}, "from H₂O, leaving H₂": {"static": {"r²SCAN": -1.24, "r²SCAN+rVV10": -1.26, "PBEsol": -0.93, "RPBE": -0.72}, "with zero-point energies": {"r²SCAN": -1.47, "r²SCAN+rVV10": -1.5, "PBEsol": -1.15, "RPBE": -0.94}}}, "binding energy, eV": {"static": {"r²SCAN": -0.01, "r²SCAN+rVV10": -0.03, "PBEsol": -0.03, "RPBE": 0.06}, "with zero-point energies": {"r²SCAN": -0.01, "r²SCAN+rVV10": -0.02, "PBEsol": -0.03, "RPBE": 0.06}}, "agreement": "r²SCAN, r²SCAN+rVV10, PBEsol and RPBE put the static binding energy from -0.03 to 0.06 eV, and differ on its sign.", "note": "The guest is hardly bound, or repelled, at the places tried near that vacancy, and one further off may bind it more.", "log₁₀ of the solubility in this form, with vacancies in equilibrium": {"under O₂": {"100 °C": {"r²SCAN": 46.4, "r²SCAN+rVV10": 46.7, "PBEsol": 44.2, "RPBE": 37.6}, "400 °C": {"r²SCAN": 24.1, "r²SCAN+rVV10": 24.2, "PBEsol": 22.8, "RPBE": 19.2}, "800 °C": {"r²SCAN": 13.8, "r²SCAN+rVV10": 13.9, "PBEsol": 13.0, "RPBE": 10.7}}, "under H₂O and H₂": {"100 °C": {"r²SCAN": 18.1, "r²SCAN+rVV10": 18.4, "PBEsol": 13.8, "RPBE": 10.9}, "400 °C": {"r²SCAN": 9.5, "r²SCAN+rVV10": 9.7, "PBEsol": 7.1, "RPBE": 5.5}, "800 °C": {"r²SCAN": 5.7, "r²SCAN+rVV10": 5.8, "PBEsol": 4.2, "RPBE": 3.2}}}, "in r²SCAN": {"form": "The guest lies 2.17 Å from the nearest site, which is one of Zr. Site with no atom of its own within 0.7 Å: Zr (2.4 Å from the guest).", "guest's nearest atoms' distances, Å": {"Zr": [2.2, 2.21, 2.21, 2.24, 2.24]}, "guest's Bader charge, e": -1.45, "guest's Bader volume, Å³": 11.8, "quanta of the guest's vibrations, meV": [45, 50, 52], "relaxation volume, Å³": -6.0, "strain energy of the fixed cell, eV": 0.0, "atoms around the guest (x y z from it, Å)": "Zr 1.57 0.91 -1.25; Zr -0.10 -1.89 -1.14; Zr -1.69 0.86 -1.14; Zr 1.50 -0.95 1.37; Zr -0.08 1.77 1.37; Zr 3.18 -1.92 -1.22; Zr -0.07 3.71 -1.22; Zr 3.17 1.83 1.38"}}}, "run_times": ["a perfect crystal, relaxed in r²SCAN in VASP, 3 runs (2 atoms): 58 to 210 s each on 32 vCPUs (AMD EPYC, Intel Xeon).", "a perfect crystal, relaxed in PBEsol in VASP, 2 runs (2 atoms): 96 to 105 s each on 32 vCPUs (AMD EPYC).", "a perfect crystal, relaxed in RPBE in VASP, 2 runs (2 atoms): 82 to 94 s each on 32 vCPUs (AMD EPYC).", "a perfect crystal, relaxed in r²SCAN+rVV10 in VASP, 2 runs (2 atoms): 216 to 293 s each on 32 vCPUs (AMD EPYC).", "a reference gas, relaxed in r²SCAN in VASP, with its vibrations, 3 runs (2 to 3 atoms): 197 to 478 s each on 16 vCPUs (AMD EPYC).", "a reference gas, relaxed in PBEsol in VASP, with its vibrations, 3 runs (2 to 3 atoms): 195 to 297 s each on 16 vCPUs (AMD EPYC, Intel Xeon).", "a reference gas, relaxed in RPBE in VASP, with its vibrations, 3 runs (2 to 3 atoms): 90 to 297 s each on 16 vCPUs (AMD EPYC, Intel Xeon).", "a reference gas, relaxed in r²SCAN+rVV10 in VASP, with its vibrations, 3 runs (2 to 3 atoms): 550 to 1,077 s each on 16 vCPUs (AMD EPYC).", "single points in r²SCAN and r²SCAN+rVV10 in VASP, with Bader charges by critic2, and r²SCAN's levels on the fine mesh, 5 runs (95 to 97 atoms): 4,194 to 15,304 s each on 32 vCPUs (AMD EPYC).", "a PBEsol single point in VASP, on the coarse mesh, 5 runs (95 to 97 atoms): 972 to 1,740 s each on 16 vCPUs (AMD EPYC).", "a RPBE single point in VASP, on the coarse mesh, 5 runs (95 to 97 atoms): 1,160 to 1,906 s each on 16 vCPUs (AMD EPYC, Intel Xeon).", "a search for forms and paths with the learned potential PET-MAD-S 1.6, which only proposes structures (97 atoms): 212 s on 8 vCPUs (Intel Xeon).", "a search for forms and paths with the learned potential PET-OMat-S 1.0, which only proposes structures (97 atoms): 209 s on 8 vCPUs (Intel Xeon).", "the choice of the next runs, with any further paths from the learned potential PET-MAD-S 1.6, 3 runs: 2 s each on 4 vCPUs (AMD EPYC).", "a r²SCAN single point in VASP, to screen a proposed structure, 11 runs (95 to 97 atoms): 1,092 to 2,318 s each on 16 vCPUs (AMD EPYC, Intel Xeon).", "a r²SCAN relaxation in VASP, with the guest's force constants, 2 runs (96 to 97 atoms): 3,515 to 7,041 s each on 32 vCPUs (AMD EPYC).", "a r²SCAN search for a saddle in VASP, with the guest's force constants and a descent to its ends (97 atoms): 15,665 s on 32 vCPUs (AMD EPYC).", "PBEsol single points in VASP, with and without spin, 3 runs (96 to 97 atoms): 2,345 to 4,520 s each on 16 vCPUs (AMD EPYC, Intel Xeon).", "a search for single sites' forms with the learned potential PET-MAD-S 1.6, which only proposes structures (95 atoms): 101 s on 4 vCPUs (AMD EPYC).", "a search for single sites' forms with the learned potential PET-OMat-S 1.0, which only proposes structures (95 atoms): 94 s on 4 vCPUs (AMD EPYC).", "a r²SCAN relaxation in VASP (95 atoms): 2,806 s on 32 vCPUs (Intel Xeon).", "a search for the guest's forms at a vacancy with the learned potential PET-MAD-S 1.6, which only proposes structures (96 atoms): 204 s on 8 vCPUs (AMD EPYC).", "a search for the guest's forms at a vacancy with the learned potential PET-OMat-S 1.0, which only proposes structures (96 atoms): 116 s on 8 vCPUs (AMD EPYC)."]}